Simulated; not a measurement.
{"title": "Cl dissolved in Ru, between its sites and at its vacancies", "series": ["Cl in elemental metals, at vacancies", "Cl in elemental metals, between the sites", "Light impurities in Ru, at vacancies", "Light impurities in Ru, between the sites"], "method": "Plane-wave PAW DFT in VASP 6.6.1, in a neutral periodic cell of the ideal crystal, of fixed size, with no spin–orbit coupling. The supercells have no spin, though PBEsol tested the guest's main structures for a moment. The learned potentials PET-OMat-S 1.0 and PET-MAD-S 1.6 proposed structures and shaped the optimiser's steps, and give none of the values. r²SCAN relaxed them with quicker settings: a coarse 3×3×2 k-mesh, a smearing of 0.2 eV, a cutoff of 400 eV, and softer PAW datasets, some with fewer semicore shells. Those also gave the guest's force constants, by central differences with the host held still. Its final energies are single points at 500 eV, with the recommended or harder datasets, on a 6×6×5 mesh in the coarse mesh's density (Harris's energy), extrapolated from a smearing of 0.1 eV to none. For those each structure was given any symmetry that it had within 0.1 Å, and stretched to those datasets' lattice, which was relaxed at 800 eV. r²SCAN+rVV10, PBEsol and RPBE gave single points at those structures on the coarse mesh, stretched to each one's own lattice (for r²SCAN+rVV10 only to first order, by the pressure), and take r²SCAN's correction for the mesh and its force constants. Each relaxed its own gases and elements.", "search": "Each potential relaxed the guest from starts all over the crystal and within 2.8 Å of each vacancy, and shook the lowest forms. r²SCAN screened the unlike low ones by single points, and relaxed the likeliest. A lower form can be missed, and the guest meets no other defect or guest. Twenty random cases were searched again, harder and from another seed but with the same potentials. They gave no lower interstitial, and one trap that was 0.04 eV lower. ", "definitions": "A solution energy is that of putting one guest atom in the crystal, in the lowest form found, and is positive where that costs energy. It's static unless it has the zero-point energies, of the guest and the gas alone. At a vacancy the guest may take the empty site or lie beside it, and the removed atom joins the host. A binding energy is that gained when an interstitial guest meets a vacancy that is already there. A solubility is the guests per host atom in equilibrium with 1 bar of each named gas, for an ideal gas and guests that don't meet. Above about −2 it only says how far the guest's activity must fall for the solution to be dilute, and any compound that the guest forms with the host would cap it. Values at a temperature count the guest's own harmonic vibrations and its equivalent places, but not the host's vibrations, expansion, melting or changes of phase, which can be worth a decade or two. A relaxation volume is the defect's swelling of the crystal at a fixed shape: the rise in the cell's pressure times its volume, over the bulk modulus for an even scaling of the perfect crystal. A free crystal's can differ much where the crystal is anisotropic or its atoms shift under pressure, and a small one even in sign. The strain energy is roughly what the even swelling would release, and hasn't been taken off.", "known_errors": "We found no sound measurement for this sort of guest and host, so these values are unchecked. In tests, a still finer mesh moved solution and binding energies by up to 0.07 eV (6%) in eight cases, harder datasets at 600 eV by up to 0.04 eV (1%) in six, and a self-consistent density moved five solution energies by up to 0.03 eV (1%). Seventeen metals' vacancies were within 3% of a second program's. The fine mesh's own correction can be 0.6 eV (20 to 60%), so the other methods, which borrow it, aren't wholly independent. The cell's size wasn't tested. Relaxation volumes come from the coarse mesh, and were up to 12% off for five interstitials, and probably about 20% for copper's vacancy, though one doubtful test gave 50%.", "doubts": ["Some of these results are doubtful; see the notes after them."], "host": {"name": "Ru", "structure": "hexagonal close-packed", "space_group": "P6_3/mmc (194)", "r²SCAN lattice constants, Å": [2.708, 2.708, 4.268], "r²SCAN bulk modulus, under a uniform stretch with no relaxation, GPa": 339, "supercell": "96 sites, about 11 Å or more from their images"}, "forms": {"as an interstitial": {"solution energy, eV": {"from Cl₂ gas": {"static": {"r²SCAN": 6.8, "r²SCAN+rVV10": 6.73, "PBEsol": 6.63, "RPBE": 6.87}, "with zero-point energies": {"r²SCAN": 6.86, "r²SCAN+rVV10": 6.8, "PBEsol": 6.69, "RPBE": 6.94}}, "from HCl, leaving H₂": {"static": {"r²SCAN": 7.78, "r²SCAN+rVV10": 7.7, "PBEsol": 7.56, "RPBE": 7.78}, "with zero-point energies": {"r²SCAN": 7.81, "r²SCAN+rVV10": 7.73, "PBEsol": 7.59, "RPBE": 7.82}}}, "agreement": "r²SCAN, r²SCAN+rVV10, PBEsol and RPBE put the static solution energy from Cl₂ gas from 6.63 to 6.87 eV, a spread of 4% of r²SCAN's value.", "log₁₀ of the solubility in this form": {"under Cl₂": {"100 °C": {"r²SCAN": -97.6, "r²SCAN+rVV10": -96.7, "PBEsol": -95.2, "RPBE": -98.6}, "400 °C": {"r²SCAN": -56.3, "r²SCAN+rVV10": -55.8, "PBEsol": -55.1, "RPBE": -56.8}, "800 °C": {"r²SCAN": -37.1, "r²SCAN+rVV10": -36.8, "PBEsol": -36.4, "RPBE": -37.4}}, "under HCl and H₂": {"100 °C": {"r²SCAN": -110.9, "r²SCAN+rVV10": -109.9, "PBEsol": -108.0, "RPBE": -111.0}, "400 °C": {"r²SCAN": -63.9, "r²SCAN+rVV10": -63.3, "PBEsol": -62.4, "RPBE": -63.9}, "800 °C": {"r²SCAN": -42.0, "r²SCAN+rVV10": -41.6, "PBEsol": -41.1, "RPBE": -42.0}}}, "r²SCAN's lowest form": {"form": "The guest lies 1.83 Å from the nearest site, which is one of Ru.", "guest's nearest atoms' distances, Å": {"Ru": [2.13, 2.13, 2.13, 2.18, 2.18, 2.18]}, "guest's Bader charge, e": -0.62, "guest's Bader volume, Å³": 10.4, "quanta of the guest's vibrations, meV": [46, 56, 56], "relaxation volume, Å³": 19.3, "strain energy of the fixed cell, eV": 0.3, "atoms around the guest (x y z from it, Å)": "Ru -1.59 0.92 1.07; Ru 1.59 0.92 1.07; Ru 0.00 -1.84 1.07; Ru 0.00 1.76 -1.28; Ru -1.53 -0.88 -1.28; Ru 1.53 -0.88 -1.28; Ru 0.00 3.17 0.98; Ru 2.74 -1.58 0.98; Ru -2.74 -1.58 0.98; Ru -2.75 1.59 -1.20; Ru 2.75 1.59 -1.20; Ru 0.00 -3.17 -1.20; Ru 0.00 1.57 3.11; Ru -1.36 -0.79 3.11; Ru 1.36 -0.79 3.11"}, "other low forms": [{"static energy over that form, eV": {"r²SCAN": 0.08, "r²SCAN+rVV10": 0.11, "PBEsol": 0.18, "RPBE": 0.07}, "in r²SCAN": {"form": "The guest lies 1.5 Å from the nearest site, which is one of Ru.", "guest's nearest atoms' distances, Å": {"Ru": [2.05, 2.07, 2.07, 2.07]}, "guest's Bader charge, e": -0.49, "guest's Bader volume, Å³": 11.1, "quanta of the guest's vibrations, meV": [58, 58, 66], "relaxation volume, Å³": 21.4, "strain energy of the fixed cell, eV": 0.37, "atoms around the guest (x y z from it, Å)": "Ru 0.00 0.00 -2.05; Ru 1.65 -0.95 0.82; Ru -1.65 -0.95 0.82; Ru 0.00 1.90 0.82; Ru 0.00 0.00 2.78; Ru 2.72 -0.01 -1.54; Ru -2.72 -0.01 -1.54; Ru -1.35 2.36 -1.54; Ru 1.35 2.36 -1.54; Ru 1.37 -2.35 -1.54; Ru -1.37 -2.35 -1.54; Ru 2.70 1.56 0.63; Ru -2.70 1.56 0.63; Ru 0.00 -3.12 0.63"}}]}, "at a vacancy": {"lone vacancy's formation energy, eV": {"r²SCAN": 2.8, "r²SCAN+rVV10": 2.97, "PBEsol": 3.03, "RPBE": 2.64}, "solution energy, with the making of the vacancy, eV": {"from Cl₂ gas": {"static": {"r²SCAN": 3.63, "r²SCAN+rVV10": 3.52, "PBEsol": 3.42, "RPBE": 3.84}, "with zero-point energies": {"r²SCAN": 3.66, "r²SCAN+rVV10": 3.55, "PBEsol": 3.45, "RPBE": 3.86}}, "from HCl, leaving H₂": {"static": {"r²SCAN": 4.61, "r²SCAN+rVV10": 4.49, "PBEsol": 4.36, "RPBE": 4.75}, "with zero-point energies": {"r²SCAN": 4.6, "r²SCAN+rVV10": 4.48, "PBEsol": 4.35, "RPBE": 4.74}}}, "binding energy, eV": {"static": {"r²SCAN": 5.97, "r²SCAN+rVV10": 6.18, "PBEsol": 6.23, "RPBE": 5.67}, "with zero-point energies": {"r²SCAN": 6.01, "r²SCAN+rVV10": 6.21, "PBEsol": 6.27, "RPBE": 5.71}}, "agreement": "r²SCAN, r²SCAN+rVV10, PBEsol and RPBE put the static binding energy from 5.67 to 6.23 eV, a spread of 9% of r²SCAN's value.", "log₁₀ of the vacancies per host atom that would trap half of the guests": {"100 °C": {"r²SCAN": -81.8, "r²SCAN+rVV10": -84.6, "PBEsol": -85.4, "RPBE": -77.8}, "400 °C": {"r²SCAN": -45.7, "r²SCAN+rVV10": -47.3, "PBEsol": -47.8, "RPBE": -43.5}, "800 °C": {"r²SCAN": -29.0, "r²SCAN+rVV10": -30.0, "PBEsol": -30.3, "RPBE": -27.6}}, "log₁₀ of the solubility in this form, with vacancies in equilibrium": {"under Cl₂": {"100 °C": {"r²SCAN": -53.6, "r²SCAN+rVV10": -52.1, "PBEsol": -50.8, "RPBE": -56.4}, "400 °C": {"r²SCAN": -31.5, "r²SCAN+rVV10": -30.7, "PBEsol": -30.0, "RPBE": -33.1}, "800 °C": {"r²SCAN": -21.2, "r²SCAN+rVV10": -20.7, "PBEsol": -20.3, "RPBE": -22.2}}, "under HCl and H₂": {"100 °C": {"r²SCAN": -66.9, "r²SCAN+rVV10": -65.3, "PBEsol": -63.6, "RPBE": -68.8}, "400 °C": {"r²SCAN": -39.1, "r²SCAN+rVV10": -38.2, "PBEsol": -37.3, "RPBE": -40.2}, "800 °C": {"r²SCAN": -26.1, "r²SCAN+rVV10": -25.6, "PBEsol": -25.0, "RPBE": -26.8}}}, "in r²SCAN": {"form": "The guest is on a site of Ru, 0.55 Å from its centre.", "guest's nearest atoms' distances, Å": {"Ru": [2.3, 2.3, 2.3, 2.83, 2.83, 2.83, 2.83, 2.83, 2.83]}, "guest's Bader charge, e": -0.47, "guest's Bader volume, Å³": 13.4, "quanta of the guest's vibrations, meV": [25, 25, 35], "relaxation volume, Å³": 4.4, "strain energy of the fixed cell, eV": 0.02, "atoms around the guest (x y z from it, Å)": "Ru 1.42 -0.82 1.62; Ru -1.42 -0.82 1.62; Ru 0.00 1.64 1.62; Ru 2.77 0.00 -0.57; Ru -2.77 0.00 -0.57; Ru -1.39 2.40 -0.57; Ru 1.39 2.40 -0.57; Ru 1.38 -2.40 -0.57; Ru -1.38 -2.40 -0.57; Ru 1.35 -0.78 -2.71; Ru -1.35 -0.78 -2.71; Ru 0.00 1.56 -2.71"}}}, "notes_on_the_results": {"doubts": ["The fixed cell holds 0.30 eV of strain with the lowest interstitial, and in a larger one its energy would probably be lower by half of that or more."]}, "run_times": ["a perfect crystal, relaxed in r²SCAN in VASP, 3 runs (2 atoms): 57 to 216 s each on 32 vCPUs (AMD EPYC, Intel Xeon).", "a perfect crystal, relaxed in PBEsol in VASP, 2 runs (2 atoms): 61 to 92 s each on 32 vCPUs (AMD EPYC).", "a perfect crystal, relaxed in RPBE in VASP, 2 runs (2 atoms): 104 to 131 s each on 32 vCPUs (AMD EPYC).", "a perfect crystal, relaxed in r²SCAN+rVV10 in VASP, 2 runs (2 atoms): 146 to 169 s each on 32 vCPUs (AMD EPYC, Intel Xeon).", "a reference gas, relaxed in r²SCAN in VASP, with its vibrations, 3 runs (2 atoms): 197 to 272 s each on 16 vCPUs (AMD EPYC).", "a reference gas, relaxed in PBEsol in VASP, with its vibrations, 3 runs (2 atoms): 118 to 195 s each on 16 vCPUs (AMD EPYC).", "a reference gas, relaxed in RPBE in VASP, with its vibrations, 3 runs (2 atoms): 90 to 118 s each on 16 vCPUs (AMD EPYC).", "a reference gas, relaxed in r²SCAN+rVV10 in VASP, with its vibrations, 3 runs (2 atoms): 550 to 918 s each on 16 vCPUs (AMD EPYC).", "single points in r²SCAN and r²SCAN+rVV10 in VASP, with Bader charges by critic2, and r²SCAN's levels on the fine mesh, 7 runs (95 to 97 atoms): 2,593 to 9,973 s each on 32 vCPUs (AMD EPYC, Intel Xeon).", "a PBEsol single point in VASP, on the coarse mesh, 7 runs (95 to 97 atoms): 991 to 2,242 s each on 16 vCPUs (AMD EPYC, Intel Xeon).", "a RPBE single point in VASP, on the coarse mesh, 7 runs (95 to 97 atoms): 1,095 to 3,815 s each on 16 vCPUs (AMD EPYC, Intel Xeon).", "a search for forms and paths with the learned potential PET-OMat-S 1.0, which only proposes structures (97 atoms): 361 s on 8 vCPUs (AMD EPYC).", "a search for forms and paths with the learned potential PET-MAD-S 1.6, which only proposes structures (97 atoms): 807 s on 8 vCPUs (AMD EPYC).", "the choice of the next runs, with any further paths from the learned potential PET-OMat-S 1.0, 5 runs: 2 to 44 s each on 4 vCPUs (AMD EPYC, Intel Xeon).", "a r²SCAN single point in VASP, to screen a proposed structure, 10 runs (96 to 97 atoms): 1,122 to 2,435 s each on 16 vCPUs (AMD EPYC, Intel Xeon).", "a r²SCAN relaxation in VASP, with the guest's force constants, 4 runs (96 to 97 atoms): 3,546 to 8,591 s each on 32 vCPUs (AMD EPYC).", "a r²SCAN search for a saddle in VASP, with the guest's force constants and a descent to its ends, 2 runs (97 atoms): 2,412 to 6,803 s each on 32 vCPUs (AMD EPYC).", "PBEsol single points in VASP, with and without spin, 3 runs (96 to 97 atoms): 2,082 to 3,919 s each on 16 vCPUs (AMD EPYC, Intel Xeon).", "a search for single sites' forms with the learned potential PET-MAD-S 1.6, which only proposes structures (95 atoms): 190 s on 4 vCPUs (AMD EPYC).", "a search for single sites' forms with the learned potential PET-OMat-S 1.0, which only proposes structures (95 atoms): 109 s on 4 vCPUs (AMD EPYC).", "a r²SCAN relaxation in VASP (95 atoms): 1,667 s on 32 vCPUs (AMD EPYC).", "a search for the guest's forms at a vacancy with the learned potential PET-OMat-S 1.0, which only proposes structures (96 atoms): 125 s on 8 vCPUs (AMD EPYC).", "a search for the guest's forms at a vacancy with the learned potential PET-MAD-S 1.6, which only proposes structures (96 atoms): 240 s on 8 vCPUs (AMD EPYC)."]}